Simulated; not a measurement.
{"formula": "FrMgI3", "space_group": "P6_3/mmc", "property": "effective masses", "method": {"name": "r²SCAN+rVV10 without spin–orbit coupling or phonons, as the bare bands' conductivity masses, averaged over each edge's carriers at 300 K", "program": "The DFT code and BoltzTraP2 26.3.1", "known_error": "In our tests against HSE06 with spin–orbit coupling, r²SCAN's mean masses were 8% off for the electrons of 12 semiconductors and 13% off for the holes of nine, which were mostly too light."}, "notes": ["A carrier's mass is the harmonic mean over directions.", "The distance to the next band is the least at one k-point, among the states within 0.1 eV of the edge.", "Spin–orbit coupling on its heavy atoms can change the masses markedly.", "Coordinates of k are in the reciprocal axes of the conventional cell.", "The remaining notes are on the crystal's structure and ground state.", "Nearly all the compounds of Fr from which the hull is built are copies of like elements' compounds, so a missing competing phase is likelier than usual.", "The gap of a halide in r²SCAN+rVV10 is typically 25 to 35% too narrow, by our tests.", "With spin–orbit coupling a gap in r²SCAN+rVV10 is usually too narrow, so it needn't be nearer the real one than the gap without."], "caution": "Some of these results are doubtful; see the notes after them.", "values": {"electron_mass_mₑ": 0.46, "electron_masses_by_direction_mₑ": {"in the ab plane": 0.51, "along c": 0.39}, "electron_density_of_states_mass_mₑ": 0.73, "effective_density_of_conduction_states_at_300_K_per_cm3": 1.6e+19, "conduction_bottom_at": "near k = (0, 0, 0.31)", "distance_to_the_next_conduction_band_eV": 0.52, "hole_mass_mₑ": 1.1, "hole_masses_by_direction_mₑ": {"in the ab plane": 0.96, "along c": 1.6}, "hole_density_of_states_mass_mₑ": 1.0, "effective_density_of_valence_states_at_300_K_per_cm3": 2.6e+19, "valence_top_at": "Γ", "distance_to_the_next_valence_band_eV": 0.15}, "structure": {"cell": {"a": 8.218, "c": 6.96}, "sites": [["Fr", "2c", "1/3", "2/3", 0.25], ["Mg", "2a", 0, 0, 0], ["I", "6h", 0.8356, 0.6712, 0.25]], "relaxed_in": "r²SCAN+rVV10", "starting_structure": "a guess, made by putting other elements into another crystal's structure, with its cell estimated from like compounds, by learned potentials and a fit to DFT's volumes"}, "ground_state": {"method": "r²SCAN+rVV10", "program": "dft", "energy_above_hull_meV_per_atom": 0, "magnetic_order": "none"}, "notes_on_the_results": {"notes": ["With spin–orbit coupling the valence top is at a point near k = (0, 0, 0.18), so the holes' masses may differ from these.", "The remaining notes are on the crystal's structure and ground state.", "An estimate puts this formula's other structure higher. It rests on a stored DFT result in the DFT code's r²SCAN, shifted by a fit to the scale of the DFT code's r²SCAN+rVV10. Only the shift depends on a structure that a learned potential relaxed."]}, "run_times": {"this_property": ["r²SCAN+rVV10 single point with band energies, 3 runs (10 atoms, 36 k-points): from 17 s (bands at 20 k-points) to 29 s (bands at 1 k-point) on 4 vCPUs, summing to 67 s.", "r²SCAN+rVV10 single point with band energies, 4 runs (10 atoms, 36 k-points): from 14 s (bands at 93 k-points) to 65 s (bands at 320 k-points) on 16 vCPUs, summing to 2.5 min.", "BoltzTraP2, band interpolation and Boltzmann transport (10 atoms, 8 bands, 207 irreducible k-points): 10 s on 4 vCPUs (Intel Xeon).", "Together these used 45 vCPU-minutes."]}}